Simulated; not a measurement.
{"formula": "Sr8Mn2PtN8", "space_group": "C2/m", "property": "orbital make-up of the electronic states", "method": {"name": "r²SCAN, with Löwdin's projections of the states", "program": "our DFT code", "known_error": "In our tests on 61 crystals, our DFT code and VASP agreed within 0.05 eV on a centre and 1 point on a share nine times in ten, but another choice of orbitals often changes a share by 10 to 60% of itself, and typically moves a centre by 0.1 eV, or by 0.3 for an early metal's d and 0.7 for a metal's p."}, "notes": ["Our DFT code projects the states on free atoms' orbitals, made orthogonal by Löwdin's method, and our own script averages over energy, so counts and shares are approximate.", "A shell's centre is the mean energy of the middle 80% of its filled states, over all its element's atoms, and its marks are the means around their 10% and 90% points. Its count includes its share of the bonds, so a formally empty shell has one too.", "What a shell has below the lowest energy that is counted, as in the 2s bands of N, O and F, is left out, so its count can be short.", "Energies are from the Fermi level, and states are counted down to −12 eV. A shell may have gaps between its marks, so its centre is a mean and needn't be a level. Weight in a distant band can pull a mark far out, and the centre too.", "Densities of states are of both spins, and are converged to about 5%, except beside narrow peaks and in dips. Those at the Fermi level are averaged over about 0.1 eV, so beside a steep edge they take in its tail.", "The rest of the states lies in shells that aren't named, such as most elements' outer s, or in no orbital, as between the atoms. Most metals' empty p shells aren't projected on, so their neighbours' counts and shares take in part of that weight.", "The empty d shell of Sr is projected on for the shares, and not for the counts.", "The d shell of Sr is wide enough to take in part of the neighbours' states, so its weight at the Fermi level can be too high.", "These states are calculated without spin–orbit coupling, which would split Pt 5d.", "The remaining notes are on the crystal's structure and ground state.", "r²SCAN can give a metal moments that are too large, or that the real one lacks, and can choose the wrong order."], "caution": "The crystal's structure or ground state is in some doubt; see the notes after the results.", "structure": {"cell": {"a": 18.706, "b": 5.319, "c": 7.467, "beta": 105.31}, "sites": [["Sr", "4i", 0.0948, 0, 0.4748], ["Sr", "4i", 0.1666, 0, 0.9699], ["Sr", "4i", 0.2986, 0, 0.6898], ["Sr", "4i", 0.473, 0, 0.2426], ["Mn", "4i", 0.3129, 0, 0.2908], ["Pt", "2a", 0, 0, 0], ["N", "4i", 0.0283, 0, 0.7605], ["N", "4i", 0.2251, 0, 0.3275], ["N", "4i", 0.3242, 0, 0.0701], ["N", "4i", 0.3915, 0, 0.486]], "relaxed_in": "r²SCAN", "starting_structure": "a guess, made by putting other elements into another crystal's structure, and relaxing or resizing it with learned potentials"}, "values": {"filled_shells": {"Mn 3d": {"electrons_per_atom": 5.4, "centre_eV": -3.06, "lower_mark_eV": -4.8, "upper_mark_eV": -0.5}, "Pt 5d": {"electrons_per_atom": 8.7, "centre_eV": -3.65, "lower_mark_eV": -5.1, "upper_mark_eV": -1.7}, "N 2p": {"electrons_per_atom": 4.5, "centre_eV": -3.17, "lower_mark_eV": -4.7, "upper_mark_eV": -1.5}}, "states_at_the_fermi_level_per_eV_per_atom": 0.4, "mean_states_per_eV_per_atom_in_ranges_from_the_fermi_level": {"−1.5 to 0 eV": 0.28, "−0.3 to 0 eV": 0.42, "0 to 0.3 eV": 0.41, "0 to 1.5 eV": 0.31}, "shares_at_the_fermi_level_percent": {"N 2p": 43, "Mn 3d": 26, "Sr 4d": 16, "Pt 5d": 11, "the rest": 4}, "states_at_the_fermi_level_per_eV_per_atom_of_its_element": {"Sr 4d": 0.15, "Mn 3d": 0.96, "Pt 5d": 0.81, "N 2p": 0.41}}, "ground_state": {"method": "r²SCAN", "program": "our DFT code", "energy_above_hull_meV_per_atom": 13, "magnetic_order": "antiferromagnetic", "kind_of_order_is_decided_in_this_method": false}, "notes_on_the_results": {"notes": ["Within 1.5 eV of the Fermi level the density of states, per eV and atom and averaged over about 0.1 eV, is highest (0.60) at the upper end of that range. Within 1.5 eV of the Fermi level it is lowest (0.10) at −0.80 eV.", "The remaining notes are on the crystal's structure and ground state.", "The magnetic order is undecided, since the lowest states are too close to rank with confidence.", "Without a U, r²SCAN may turn an insulating nitride with moments into a metal: in our tests HSE06 opened a gap of over 0.3 eV in 12 of 40 such metals."]}, "run_times": {"this_property": ["Our DFT code, r²SCAN single point with density of states, 2 runs (38 atoms, 7×7×7 k-mesh, 13×13×13 k-mesh for the density of states, spin-polarised): 22 to 23 min each on 16 vCPUs (AMD EPYC).", "Of these, the runs added for the analysis of the shells (methods run: r²SCAN) used 5.9 vCPU-hours.", "Of these, the runs added for the analysis of the Fermi level (methods run: r²SCAN) used 6.2 vCPU-hours.", "A calculation may also rest on runs that weren't added for it."]}}